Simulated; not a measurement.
{"formula": "Ba3CaRuO6", "space_group": "R-3c", "property": "phonon spectrum", "method": {"name": "harmonic phonons by finite displacements in r²SCAN", "program": "Our DFT code for the forces and phonopy 4.13 for the interpolation, with our own scripts for the force constants and sums", "known_error": "In our tests of r²SCAN, 11 of 136 crystals with a measured structure had an imaginary mode, and in 7 crystals whose lowest mode was at 20i to 73i cm⁻¹, VASP's lay within 9 cm⁻¹ of it."}, "notes": ["The force constants are from frozen waves at 4 distinct wavevectors, on a superlattice that is at least 14 Å across.", "The LO–TO splitting is from Born charges and ε∞ found by perturbation theory in our DFT code with PBEsol+U, on the crystal as relaxed in PBEsol+U, with a U of 3.5 eV on Ru, so the longitudinal modes and the highest frequency are less sure than the rest.", "The zone's boundary is listed only where a wave doubles the cell.", "The dispersion's lines are in the reciprocal axes of the conventional cell, and run from Γ up to the wave that doubles the primitive cell. A point with * is interpolated, which is least sure for the lowest branches, and can make a real mode imaginary. At ζ = 0 the longitudinal modes have their shift for that direction.", "A negative frequency is an imaginary one.", "Wavevectors q are in the reciprocal axes of the conventional cell.", "The remaining notes are on the crystal's structure and ground state.", "r²SCAN can choose the wrong magnetic order, or give one to a crystal that really has none."], "caution": "Some of these results are doubtful; see the notes after them.", "values": {"has_imaginary_modes": true, "most_imaginary_frequency_cm-1": -255, "most_imaginary_at": "q = (0, 1/2, 1)", "highest_frequency_cm-1": 580, "optical_frequencies_at_gamma_cm-1": [-206, -206, -49, -49, 87, 88, 88, 88, 89, 100, 100, 117, 117, 120, 121, 121, 122, 130, 134, 134, 155, 155, 163, 163, 173, 189, 194, 223, 225, 225, 245, 245, 251, 262, 276, 276, 282, 309, 309, 313, 313, 322, 322, 344, 344, 382, 382, 382, 387, 388, 388, 425, 425, 432, 434, 434, 434, 442, 473, 479, 479, 568, 577], "frequencies_at_zone_boundary_cm-1": {"q = (0, 1/2, 1)": [-255, -196, -77, -63, 71, 73, 80, 81, 85, 86, 91, 94, 95, 97, 105, 111, 112, 119, 121, 124, 142, 150, 151, 156, 161, 163, 168, 168, 178, 197, 223, 224, 228, 232, 241, 256, 258, 259, 262, 284, 301, 306, 322, 323, 324, 337, 343, 355, 371, 372, 376, 379, 398, 400, 433, 435, 439, 443, 447, 450, 461, 465, 516, 560, 570, 579], "q = (0, 0, 3/2)": [-166, -166, -166, -166, 80, 80, 84, 84, 84, 84, 101, 101, 101, 101, 122, 122, 124, 124, 124, 124, 131, 131, 157, 157, 160, 160, 160, 160, 164, 164, 219, 219, 219, 219, 258, 258, 264, 264, 264, 264, 285, 285, 329, 329, 329, 329, 364, 364, 364, 364, 382, 382, 394, 394, 394, 394, 441, 441, 482, 482, 512, 512, 512, 512, 575, 575], "q = (1/2, 0, 1/2)": [-152, -152, -116, -116, 68, 68, 71, 71, 89, 89, 94, 94, 102, 102, 104, 104, 118, 118, 125, 125, 148, 148, 151, 151, 161, 161, 176, 176, 178, 178, 228, 228, 233, 233, 246, 246, 270, 270, 285, 285, 291, 291, 319, 319, 330, 330, 359, 359, 376, 376, 387, 387, 394, 394, 396, 396, 443, 443, 449, 449, 462, 462, 538, 538, 574, 574]}, "dispersion_cm-1": {"(ζ, 0, 0)": {"ζ = 0": [-206, -206, -49, -49, 0, 0, 0, 87, 88, 88, 88, 89, 100, 100, 117, 117, 120, 121, 122, 122, 130, 134, 134, 155, 162, 163, 173, 189, 194, 214, 223, 225, 225, 245, 245, 251, 262, 276, 276, 282, 309, 313, 313, 315, 322, 333, 344, 344, 381, 382, 382, 387, 388, 389, 425, 425, 432, 434, 434, 442, 462, 473, 479, 568, 570, 577], "ζ = 3/4*": [-238, -215, -90, -71, 72, 72, 77, 85, 87, 91, 96, 97, 100, 103, 107, 107, 116, 119, 129, 131, 132, 139, 142, 157, 158, 161, 163, 175, 179, 198, 222, 223, 228, 233, 243, 251, 258, 263, 268, 284, 295, 297, 313, 327, 329, 336, 346, 354, 374, 376, 382, 389, 391, 401, 402, 428, 437, 438, 447, 455, 469, 499, 513, 549, 571, 579], "ζ = 3/2": [-255, -196, -77, -63, 71, 73, 80, 81, 85, 86, 91, 94, 95, 97, 105, 111, 112, 119, 121, 124, 142, 150, 151, 156, 161, 163, 168, 168, 178, 197, 223, 224, 228, 232, 241, 256, 258, 259, 262, 284, 301, 306, 322, 323, 324, 337, 343, 355, 371, 372, 376, 379, 398, 400, 433, 435, 439, 443, 447, 450, 461, 465, 516, 560, 570, 579]}, "(ζ, ζ, 0)": {"ζ = 0": [-206, -206, -49, -49, 0, 0, 0, 87, 88, 88, 88, 89, 100, 100, 117, 117, 120, 121, 122, 122, 130, 134, 134, 155, 162, 163, 173, 189, 194, 214, 223, 225, 225, 245, 245, 251, 262, 276, 276, 282, 309, 313, 313, 315, 322, 333, 344, 344, 381, 382, 382, 387, 388, 389, 425, 425, 432, 434, 434, 442, 462, 473, 479, 568, 570, 577], "ζ = 1/3*": [-240, -198, -80, -68, 59, 62, 78, 85, 85, 90, 93, 95, 98, 100, 103, 111, 114, 116, 117, 128, 133, 145, 146, 159, 162, 162, 170, 178, 191, 196, 224, 225, 229, 237, 243, 244, 262, 266, 268, 283, 299, 302, 318, 327, 331, 335, 345, 355, 368, 370, 380, 382, 398, 398, 418, 424, 436, 442, 447, 459, 462, 466, 503, 563, 569, 579], "ζ = 1/2": [-255, -196, -77, -63, 71, 73, 80, 81, 85, 86, 91, 94, 95, 97, 105, 111, 112, 119, 121, 124, 142, 150, 151, 156, 161, 163, 168, 168, 178, 197, 223, 224, 228, 232, 241, 256, 258, 259, 262, 284, 301, 306, 322, 323, 324, 337, 343, 355, 371, 372, 376, 379, 398, 400, 433, 435, 439, 443, 447, 450, 461, 465, 516, 560, 570, 579]}, "(0, 0, ζ)": {"ζ = 0": [-206, -206, -49, -49, 0, 0, 0, 87, 88, 88, 88, 90, 100, 100, 117, 117, 121, 121, 122, 130, 132, 134, 134, 155, 155, 163, 163, 173, 189, 194, 224, 225, 225, 245, 245, 251, 262, 276, 276, 309, 309, 313, 313, 317, 322, 322, 344, 344, 382, 382, 387, 388, 388, 425, 425, 426, 434, 434, 434, 442, 473, 479, 479, 550, 568, 577], "ζ = 3/4*": [-199, -199, -94, -94, 77, 81, 81, 84, 84, 96, 96, 96, 96, 96, 97, 112, 115, 119, 123, 123, 143, 143, 151, 160, 160, 160, 163, 163, 175, 183, 219, 219, 236, 242, 242, 253, 253, 258, 278, 289, 296, 296, 315, 315, 329, 329, 359, 359, 375, 375, 388, 390, 390, 408, 408, 411, 435, 441, 443, 443, 455, 520, 520, 534, 573, 579], "ζ = 1*": [-231, -231, -86, -86, 77, 77, 77, 90, 91, 91, 98, 98, 100, 100, 110, 111, 120, 122, 122, 122, 137, 137, 152, 156, 160, 160, 162, 162, 170, 200, 222, 222, 230, 230, 243, 257, 257, 261, 262, 285, 292, 292, 320, 320, 333, 333, 350, 350, 375, 375, 389, 389, 393, 401, 407, 407, 437, 442, 450, 465, 465, 519, 527, 527, 572, 580], "ζ = 3/2": [-166, -166, -166, -166, 80, 80, 84, 84, 84, 84, 101, 101, 101, 101, 122, 122, 124, 124, 124, 124, 131, 131, 157, 157, 160, 160, 160, 160, 164, 164, 219, 219, 219, 219, 258, 258, 264, 264, 264, 264, 285, 285, 329, 329, 329, 329, 364, 364, 364, 364, 382, 382, 394, 394, 394, 394, 441, 441, 482, 482, 512, 512, 512, 512, 575, 575]}}, "density_of_states": {"bin_width_cm-1": 40, "percent_of_modes": [0, 4, 16, 10, 9, 6, 8, 6, 6, 10, 5, 7, 2, 2, 3], "percent_imaginary": 6.1}, "mean_frequency_cm-1": null, "zero_point_energy_meV_per_atom": null, "vibrational_entropy_J_per_K_mol_atoms": null, "isochoric_heat_capacity_J_per_K_mol_atoms": null}, "structure": {"cell": {"a": 10.308, "c": 11.613}, "sites": [["Ba", "18e", 0.361, 0, 0.25], ["Ca", "6a", 0, 0, 0.25], ["Ru", "6b", 0, 0, 0], ["O", "36f", 0.0198, 0.1686, 0.3956]], "relaxed_in": "r²SCAN", "starting_structure": "a guess, made by putting other elements into another crystal's structure, and relaxing or resizing it with learned potentials"}, "ground_state": {"method": "r²SCAN", "program": "our DFT code", "energy_above_hull_meV_per_atom": 0, "magnetic_order": "antiferromagnetic"}, "notes_on_the_results": {"notes": ["There are imaginary modes at 4 of the 4 wavevectors that were calculated. The lowest calculated mode is 255i cm⁻¹ at q = (0, 1/2, 1). It has 93% of its kinetic energy on O. O moves furthest. So the crystal, as calculated, would distort at 0 K.", "The optical frequencies at Γ are without the shift of the longitudinal modes, which takes none above the highest.", "The sums over the modes don't count as values, since they need every mode to be real. With every imaginary mode, which is 6.1% of all, taken as a real one of the same size, the sums over the zone give a mean frequency of 256 cm⁻¹, a zero-point energy of 47.6 meV per atom, and at 298 K an entropy of 26.0 and a heat capacity of 21.5 J/(K·mol of atoms).", "The forces are those of its calculated antiferromagnetic order at 0 K.", "The remaining notes are on the crystal's structure and ground state.", "Without a U, the gap in r²SCAN of a compound with moments on an open d shell can be several times too narrow.", "The ground state leaves out spin–orbit coupling, which is strong on Ru, and can change or remove the moments, and with them the order and any gap."]}, "run_times": {"this_property": ["Our DFT code, r²SCAN single point, 57 runs (spin-polarised): from 21 s (22 atoms, 160 k-points) to 3.4 min (44 atoms, 80 k-points) on 16 vCPUs (AMD EPYC), summing to 2.4 h.", "Our DFT code, PBEsol+U single point, 4 runs (22 atoms, spin-polarised): from 14 s to 30 s (both of those: 32 k-points) on 4 vCPUs (Intel Xeon), summing to 81 s.", "Our DFT code, PBEsol+U single point (22 atoms, 128 k-points, spin-polarised): 11 s on 16 vCPUs (AMD EPYC).", "Our DFT code, PBEsol+U search for the lowest filling of the orbitals, 2 runs (22 atoms, 2×2×2 k-mesh, spin-polarised, light settings): 15 s to 2.1 min each on 4 vCPUs (Intel Xeon).", "Our DFT code, PBEsol+U relaxation (22 atoms, 32 k-points, spin-polarised, 6 steps): 15 s on 16 vCPUs (AMD EPYC).", "Our DFT code, PBEsol+U single point with band energies, 2 runs (22 atoms, 128 k-points, spin-polarised): 12 s (bands at 32 k-points) and 15 s (bands at 10 k-points) on 16 vCPUs (AMD EPYC).", "Our DFT code, PBEsol+U DFPT permittivity and Born charges with their ground state (22 atoms, 80 k-points, further k-points of its own for the field's response, spin-polarised): 90 s on 16 vCPUs (AMD EPYC).", "phonopy, phonon spectrum and thermal properties from given force constants (22 atoms): 4 s on 4 vCPUs (AMD EPYC).", "phonopy, phonon density of states from given force constants (22 atoms): 3 s on 4 vCPUs (AMD EPYC).", "phonopy, phonon dispersion from given force constants (22 atoms): 2 s on 4 vCPUs (AMD EPYC).", "Together these used 40 vCPU-hours."]}}